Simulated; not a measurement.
{"formula": "Y7Pt5In6Ge3", "space_group": "P-6", "property": "plasma frequency and Fermi velocity", "method": {"name": "r²SCAN", "program": "The DFT code and BoltzTraP2 26.3.1", "known_error": "In our tests on 28 metals, its plasma frequencies missed the measured ones by 13% in the median and were mostly too high, most of all in the magnets Fe and FeSn, at 1.7 and 2.6 times the measured."}, "notes": ["BoltzTraP2 interpolated the bands from 144 irreducible k-points. The sums over the Fermi surface are at 300 K, without spin–orbit coupling. The plasma frequency is Drude's, unscreened. All electrons are taken to have one mean free path λ, which isn't calculated. Correlations that make electrons heavier are left out."], "caution": "Some of these results are doubtful; see the notes after them.", "values": {"plasma_frequency_eV": 2.46, "rms_fermi_velocity_1e5_m_per_s": 4.52, "resistivity_times_mean_free_path_1e-16_ohm_m2": 38.9, "lowest_plasma_frequency_eV": 1.06, "highest_plasma_frequency_eV": 3.98, "resistivity_times_mean_free_path_along_best_axis_1e-16_ohm_m2": 14.8, "resistivity_times_mean_free_path_along_worst_axis_1e-16_ohm_m2": 211}, "structure": {"cell": {"a": 11.524, "c": 4.038}, "sites": [["Y", "1a", 0, 0, 0], ["Y", "3j", 0.0842, 0.3771, 0], ["Y", "3j", 0.3787, 0.2851, 0], ["Pt", "1c", "1/3", "2/3", 0], ["Pt", "1e", "2/3", "1/3", 0], ["Pt", "3k", 0.2489, 0.0768, 0.5], ["In", "3k", 0.1505, 0.6357, 0.5], ["In", "3k", 0.5148, 0.1509, 0.5], ["Ge", "3k", 0.0737, 0.8347, 0.5]], "relaxed_in": "r²SCAN", "starting_structure": "a guess, made by putting other elements into another crystal's structure, and relaxing or resizing it with learned potentials"}, "ground_state": {"method": "r²SCAN", "program": "dft", "energy_above_hull_meV_per_atom": 0, "magnetic_order": "none"}, "notes_on_the_results": {"notes": ["The plasma frequency is 1.06 eV in the ab plane and 3.98 along c, with a root mean square of 2.46. On their own k-mesh, these sums have 0.25 states per eV and atom at the Fermi level.", "The resistivity times λ is 211 × 10⁻¹⁶ Ω m² in the ab plane and 14.8 along c, with a harmonic mean of 38.9.", "Its free electrons move almost only along one direction. Such a metal often opens a gap by a Peierls distortion, which needs a larger cell or less symmetry than the relaxation allows."]}, "run_times": {"this_property": ["r²SCAN single point with band energies, 5 runs (21 atoms, 160 k-points): from 28 s (bands at 28 k-points) to 3.3 min (bands at 320 k-points) on 16 vCPUs, summing to 8.0 min.", "BoltzTraP2, band interpolation and Boltzmann transport, 3 runs (21 atoms, 12 bands): from 3 s (28 irreducible k-points) to 4 s (72 irreducible k-points) on 4 vCPUs (AMD EPYC), summing to 10 s.", "Together these used 2.1 vCPU-hours."]}}